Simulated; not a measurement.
{"formula": "Y3VO7", "space_group": "C222_1", "property": "band gap", "method": {"name": "HSE06, without phonons or spin–orbit coupling, but for the values that name the coupling", "program": "dft", "known_error": "In our tests on 25 oxides of early transition metals to which it gave 2 to 4 eV, HSE06 missed the measured gap, mostly an edge of absorption, by 0.4 eV on average, and was usually too wide."}, "notes": ["Coordinates of k are in the reciprocal axes of the conventional cell."], "structure": {"cell": {"a": 7.475, "b": 10.297, "c": 7.247}, "sites": [["Y", "4a", 0.05, 0, 0], ["Y", "8c", 0.2308, 0.2721, 0.7623], ["V", "4a", 0.5089, 0, 0], ["O", "4b", 0, 0.1292, 0.25], ["O", "4b", 0, 0.5578, 0.25], ["O", "4b", 0, 0.8596, 0.25], ["O", "8c", 0.164, 0.3763, 0.0478], ["O", "8c", 0.1975, 0.3767, 0.4792]], "relaxed_in": "r²SCAN", "starting_structure": "a guess, made by putting other elements into another crystal's structure, and relaxing or resizing it with learned potentials"}, "values": {"band_gap_eV": 2.93, "gap_type": "indirect", "valence_top_at": "zone-boundary point k = (0, 1, 0)", "conduction_bottom_at": "Γ", "least_direct_gap_eV": 3.03, "least_direct_gap_at": "Γ", "band_gap_with_spin_orbit_eV": 2.93}, "ground_state": {"method": "r²SCAN", "program": "dft", "energy_above_hull_meV_per_atom": 71, "band_gap_eV": 1.84, "magnetic_order": "none"}, "notes_on_the_results": {"notes": ["Spin–orbit coupling doesn't change the gap in r²SCAN on this structure, and so is taken not to change HSE06's.", "The remaining notes are on the crystal's structure and ground state.", "An estimate puts this formula's other structure higher. It rests on a stored DFT result in the DFT code's r²SCAN+rVV10, shifted by a fit to the scale of the DFT code's r²SCAN. Only the shift depends on a structure that a learned potential relaxed."]}, "run_times": {"this_property": ["HSE06 single point with band energies (22 atoms, 48 k-points, bands at 4 k-points): 71 s on 16 vCPUs (AMD EPYC).", "r²SCAN+SOC single point with band energies (22 atoms, 36 k-points, with a search for the band edges over many further k-points): 76 s on 16 vCPUs (AMD EPYC).", "Together these used 39 vCPU-minutes.", "Of these, the runs added for a study of the band edges with spin–orbit coupling (methods run: r²SCAN+SOC) used 20 vCPU-minutes.", "A calculation may also rest on runs that weren't added for it."]}}